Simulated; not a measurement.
{"subject": "Segregation of Sn to the Σ5 (210)[001] symmetric tilt boundary of Rh (fcc)", "series": ["Guests at the Σ5 (210)[001] symmetric tilt boundary of Rh (fcc), in which the guest changes", "Sn at the grain boundaries of Rh (fcc), in which the boundary changes", "Sn at the Σ5 (210)[001] symmetric tilt boundary of fcc metals, in which the host changes"], "method": "Plane-wave PAW r²SCAN, at a cutoff of 450 eV, with no spin–orbit coupling, zero-point energy or entropy. The periodic cell has 150 sites and one guest for every 0.81 nm² of the boundary, 8.5 Å from its images. Its size is fixed, and its second boundary, whose atoms are held, is 13.1 Å away. The learned potential PET-MAD proposed forms at the boundary from 24 starts. r²SCAN relaxed 7 of those forms, mostly the likeliest to be lowest. The perfect crystal, in a cell of 108 sites, was searched likewise. The starts had the guest both on sites and in holes, and an atom that it replaces goes to the perfect crystal. A guest beside a vacancy wasn't tried, and a large one may lie lower there. Relaxations ran to 0.015 eV/Å, looser than the program's default, on 5 k-points with a Gaussian smearing of 0.25 eV. Each energy is a single point on 25 k-points, at a smearing of 0.15 eV, with a search for lower electronic states, extrapolated to no smearing. In those the program solves a few k-points and interpolates to the rest, which isn't its default, and the search's trials take a coarser mesh. The other cells' meshes are about as dense. The other methods are such single points on r²SCAN's lowest structures, scaled to their own volume of Rh: PBEsol (360 eV, lengths × 0.9943) and RPBE (360 eV, lengths × 1.0142). Neighbours are an element's atoms up to 1.25 times as far as its nearest. A segregation energy is a form's energy less that of the guest's lowest form in the perfect crystal, so a negative one means that the boundary binds it. Whether the guest would dissolve or precipitate isn't tested.", "known_errors": "In our tests on 14 cases in metals, twice the area moved the lowest segregation energy by 0.04 eV on average (6% of the mean size, and at most 0.20 eV), and the change in the work of separation by 0.05 eV on average (5% of the mean size, and at most 0.39 eV). Harder searches on other potentials found a form over 0.05 eV lower, in the bulk or at the boundary, in none of 40 random cases, and on the faces in 1 of 40.", "lab_check": "This sort missed its lab check, of segregation energies in metals. Differences between guests' enthalpies in one metal were off by 0.43 eV, or 139% of their measured size. The median of three of our higher-energy boundaries stood for a polycrystal. Ours is the lowest site's energy at 0 K, while a measurement is made hot, and averages over many sites.", "clean_boundary": {"method": "r²SCAN", "crystal": "fcc", "sigma": 5, "disorientation_deg": 36.87, "energy_J_m2": 1.457, "excess_volume_A": 0.38, "work_of_separation_J_m2": 4.15, "roomiest_hole_radius_A": 2.2, "roomiest_hole_radius_in_the_bulk_A": 1.9, "repeat_in_coincidence_cells": 1, "found_by": "A search of 1,798 trials on interatomic potentials, ranked by the learned PET-MAD, varied the grains' slide, the boundary's number of atoms and its repeat, at the crystal's composition. r²SCAN relaxed the lowest candidates, and this is the lowest of those that ended soundly, or the simplest that ties with it."}, "in_the_perfect_crystal": [{"form": "in place of Rh", "r²SCAN": {"site_without_the_guest": {"neighbours": "12 Rh at a mean 2.69 Å", "Voronoi_volume_A3": 13.7}, "guest_to_neighbours_A": {"Rh": [2.73, 2.73, 2.73, 2.73, 2.73, 2.73, 2.73, 2.73, 2.73, 2.73, 2.73, 2.73]}, "guest_Voronoi_volume_A3": 14.4, "largest_move_of_the_host_A": 0.04, "guest_Bader_charge_e": 0.91}}], "at_the_boundary": [{"form": "in place of Rh, on the plane (the roomiest site)", "such_places_per_nm2": 6.19, "r²SCAN": {"site_without_the_guest": {"neighbours": "12 Rh at a mean 2.81 Å", "Voronoi_volume_A3": 16.2}, "guest_to_neighbours_A": {"Rh": [2.81, 2.81, 2.82, 2.82, 2.82, 2.85, 2.85, 2.85, 2.87, 2.88, 2.89, 2.9]}, "guest_Voronoi_volume_A3": 16.9, "largest_move_of_the_host_A": 0.06, "guest_Bader_charge_e": 0.78, "segregation_energy_eV": -0.6}}, {"form": "in place of Rh, 1.2 Å from the plane", "such_places_per_nm2": 6.19, "r²SCAN": {"site_without_the_guest": {"neighbours": "10 Rh at a mean 2.65 Å", "Voronoi_volume_A3": 14.4}, "guest_to_neighbours_A": {"Rh": [2.45, 2.63, 2.65, 2.65, 2.68, 2.68, 2.73, 2.77, 2.93, 2.93]}, "guest_Voronoi_volume_A3": 15.5, "largest_move_of_the_host_A": 0.09, "guest_Bader_charge_e": 0.85, "segregation_energy_eV": -0.47}}, {"form": "in place of Rh, 1.9 Å from the plane", "such_places_per_nm2": 6.19, "r²SCAN": {"site_without_the_guest": {"neighbours": "11 Rh at a mean 2.70 Å", "Voronoi_volume_A3": 15.0}, "guest_to_neighbours_A": {"Rh": [2.68, 2.68, 2.69, 2.73, 2.73, 2.8, 2.8, 2.81, 2.9, 2.9, 2.95]}, "guest_Voronoi_volume_A3": 16.2, "largest_move_of_the_host_A": 0.12, "guest_Bader_charge_e": 0.85, "segregation_energy_eV": -0.44}}, {"form": "in place of Rh, 1.8 Å from the plane", "such_places_per_nm2": 6.19, "r²SCAN": {"site_without_the_guest": {"neighbours": "11 Rh at a mean 2.71 Å", "Voronoi_volume_A3": 15.0}, "guest_to_neighbours_A": {"Rh": [2.68, 2.68, 2.68, 2.73, 2.73, 2.8, 2.8, 2.82, 2.91, 2.91, 2.96]}, "guest_Voronoi_volume_A3": 16.2, "largest_move_of_the_host_A": 0.14, "guest_Bader_charge_e": 0.85, "segregation_energy_eV": -0.44}}, {"form": "in place of Rh, 1.1 Å from the plane", "such_places_per_nm2": 6.19, "r²SCAN": {"site_without_the_guest": {"neighbours": "10 Rh at a mean 2.64 Å", "Voronoi_volume_A3": 14.3}, "guest_to_neighbours_A": {"Rh": [2.45, 2.63, 2.65, 2.65, 2.68, 2.68, 2.73, 2.8, 2.9, 2.91]}, "guest_Voronoi_volume_A3": 15.4, "largest_move_of_the_host_A": 0.11, "guest_Bader_charge_e": 0.84, "segregation_energy_eV": -0.44}}, {"form": "in place of Rh, 2.8 Å from the plane", "such_places_per_nm2": 6.19, "r²SCAN": {"site_without_the_guest": {"neighbours": "12 Rh at a mean 2.69 Å", "Voronoi_volume_A3": 13.8}, "guest_to_neighbours_A": {"Rh": [2.65, 2.65, 2.71, 2.72, 2.72, 2.76, 2.76, 2.77, 2.79, 2.79, 2.81, 2.9]}, "guest_Voronoi_volume_A3": 14.7, "largest_move_of_the_host_A": 0.11, "guest_Bader_charge_e": 0.89, "segregation_energy_eV": -0.16}}, {"form": "in place of Rh, 2.7 Å from the plane (the tightest site)", "such_places_per_nm2": 6.19, "r²SCAN": {"site_without_the_guest": {"neighbours": "12 Rh at a mean 2.69 Å", "Voronoi_volume_A3": 13.7}, "guest_to_neighbours_A": {"Rh": [2.64, 2.64, 2.71, 2.72, 2.72, 2.76, 2.76, 2.77, 2.79, 2.79, 2.8, 2.89]}, "guest_Voronoi_volume_A3": 14.7, "largest_move_of_the_host_A": 0.12, "guest_Bader_charge_e": 0.9, "segregation_energy_eV": -0.13}}], "lowest_form": {"segregation_energy_eV": {"r²SCAN": -0.6, "PBEsol": -0.69, "RPBE": -0.59}, "agreement": "The methods agree on the sign. In r²SCAN, PBEsol and RPBE the boundary binds the guest. They span 0.10 eV, or 14% of the largest."}, "cohesion": {"method": "The cell is parted at the weakest cut that was found for the clean boundary (others may be as weak) by 13 Å of vacuum, with a dipole correction, and relaxed. The change in the work of separation is the guest's energy on the faces less that in its lowest form at the boundary (Rice and Wang's measure), so a positive one strengthens it and a negative one embrittles it. This is ideal brittle parting, with no plasticity, and it matters only as far as the guest gathers there. r²SCAN relaxed 3 of the potential's forms on the faces.", "lab_check": "This sort passed its lab check, of the sign of a guest's effect on cohesion in metals. Most of those measurements are loose, and the size of the change is unchecked.", "doubts": ["Some of these results are doubtful; see the notes after them."], "with_the_guest_in_its_lowest_form_on_or_just_under_either_face": {"form": "1.0 Å beyond the outermost plane of a face, with one Rh site left empty on the other face", "r²SCAN": {"site_without_the_guest": {"neighbours": "6 Rh at a mean 2.62 Å"}, "guest_to_neighbours_A": {"Rh": [2.73, 2.74, 2.75, 2.75, 2.75, 2.75]}, "largest_move_of_the_host_A": 0.07, "guest_Bader_charge_e": 0.47, "change_in_work_function_eV": 0.06, "segregation_energy_eV": -1.87}, "change_in_work_of_separation_eV_per_guest": {"r²SCAN": -1.28, "PBEsol": -1.35, "RPBE": -1.13}, "at_this_coverage": {"r²SCAN": {"J_m2": -0.25, "percent_of_the_clean_work": -6.1}}, "agreement": "The methods agree on the sign. In r²SCAN, PBEsol and RPBE it lowers the work of separation of the boundary. They span 0.22 eV, or 16% of the largest."}, "with_the_guest_left_where_that_cut_finds_it": "the same form", "notes_on_the_results": {"doubts": ["In r²SCAN, on the faces, the cell without the guest is magnetic, which may be an artefact."]}}, "structure": {"about": "The lowest form at the boundary, relaxed in r²SCAN, in Å, from the guest outwards. The boundary is normal to z.", "cell": [[9.502, -4.249, 0.0], [0.0, 8.498, 0.0], [0.0, 0.0, 26.248]], "atoms": "Sn 0.00 0.00 0.00; Rh -1.93 -0.81 -1.88; Rh 1.92 -0.81 -1.88; Rh -1.92 -0.85 1.87; Rh 1.92 -0.85 1.87; Rh 0.00 -2.55 -1.19; Rh -1.94 1.72 1.19; Rh 1.94 1.72 1.19; Rh 0.00 -2.59 1.20; Rh 1.94 1.76 -1.19; Rh -1.94 1.76 -1.19; Rh 0.00 0.89 2.75; Rh 0.00 0.93 -2.75; Rh -3.81 0.03 0.00; Rh 3.81 0.03 0.01; Rh 0.00 3.40 1.84; Rh 0.00 3.43 -1.84; Rh 0.00 -1.61 -3.62; Rh 0.00 -1.66 3.62; Rh 1.92 -4.22 0.00; Rh -1.91 4.28 0.01; Rh 3.81 -2.52 -1.19; Rh -3.81 -2.52 -1.19; Rh 1.91 -3.35 -2.74; Rh -1.91 -3.35 -2.74; Rh 3.81 -2.56 1.19; Rh 1.91 -3.39 2.74; Rh -1.91 -3.39 2.74; Rh 3.80 0.86 2.75; Rh -3.80 0.86 2.75; Rh 3.80 0.90 -2.75; Rh -3.80 0.90 -2.75; Rh -1.90 0.02 4.44; Rh 1.90 0.03 4.44; Rh 1.90 0.07 -4.44; Rh -1.90 0.07 -4.44; Rh 1.90 2.59 3.63; Rh -1.90 2.59 3.63; Rh 1.90 2.63 -3.64; Rh -1.90 2.63 -3.64; Rh -3.82 3.43 1.85; Rh -3.82 3.46 -1.85; Rh 3.81 -1.62 -3.64; Rh -3.81 -1.62 -3.64; Rh 3.81 -1.67 3.64; Rh -3.81 -1.67 3.64; Rh 0.00 1.73 5.31; Rh 0.00 1.78 -5.31; Rh 0.00 -4.18 -4.43; Rh 0.00 -4.23 4.43; Rh -1.90 -2.48 -5.29; Rh 1.90 -2.48 -5.29; Rh 1.90 -2.52 5.30; Rh -1.90 -2.52 5.30; Rh 0.00 -0.78 -6.18; Rh 0.00 -0.83 6.18; Rh 3.82 -5.04 -1.85; Rh 3.82 -5.07 1.85; Rh 3.80 1.73 5.30; Rh -3.80 1.73 5.30; Rh 3.80 1.77 -5.30; Rh -3.80 1.77 -5.30; Rh -3.81 5.94 1.19; Rh 3.80 -4.18 -4.44; Rh 3.80 -4.23 4.44; Rh -3.80 4.27 4.44; Rh -3.80 4.32 -4.44; Rh 1.90 0.86 6.97; Rh -1.90 0.86 6.97; Rh 1.90 0.91 -6.97; Rh -1.90 0.91 -6.97; Rh 3.80 -0.78 -6.18; Rh -3.80 -0.78 -6.18; Rh 3.80 -0.83 6.18; Rh -3.80 -0.83 6.18; Rh -1.90 3.42 6.18; Rh -1.90 3.47 -6.18; Rh 0.00 -3.34 -6.96; Rh 0.00 -3.39 6.96; Rh 1.90 -5.03 -6.18; Rh 1.90 -5.08 6.18; Rh 1.90 -1.64 -7.84; Rh -1.90 -1.64 -7.84; Rh -1.90 -1.69 7.84; Rh 1.90 -1.69 7.84; Rh 0.00 2.56 7.84; Rh 0.00 2.61 -7.84; Rh 3.80 -3.34 -6.97; Rh 3.80 -3.39 6.97; Rh 0.00 0.06 -8.71; Rh 0.00 0.01 8.71; Rh -3.80 2.56 7.85; Rh -3.80 2.61 -7.84; Rh -3.80 5.11 6.97; Rh -3.80 5.16 -6.97; Rh 3.80 0.06 -8.71; Rh -3.80 0.06 -8.71; Rh 3.80 0.01 8.71; Rh -3.80 0.01 8.71; Rh 0.00 -2.50 -9.51; Rh -1.90 1.69 9.51; Rh 1.90 1.69 9.51; Rh 0.00 -2.56 9.51; Rh 1.90 -4.19 -8.71; Rh 1.90 1.75 -9.51; Rh -1.90 1.75 -9.51; Rh 1.90 -4.24 8.71; Rh -1.90 4.26 8.71; Rh -1.90 4.31 -8.71; Rh 3.80 -5.89 -7.84; Rh 3.80 -2.50 -9.51; Rh -3.80 -2.50 -9.51; Rh 3.80 -5.94 7.85; Rh 3.80 -2.56 9.51; Rh 1.90 -0.78 -10.39; Rh -1.90 -0.78 -10.39; Rh 1.90 -0.83 10.39; Rh -1.90 -0.83 10.40; Rh 0.00 3.42 10.39; Rh 0.00 3.47 -10.39; Rh 0.00 0.87 11.30; Rh 0.00 0.92 -11.30; Rh -3.80 3.42 10.40; Rh -3.80 3.47 -10.39; Rh -3.80 5.94 9.51; Rh 1.90 -3.33 -11.30; Rh -1.90 -3.33 -11.30; Rh 1.90 -3.38 11.30; Rh -1.90 -3.38 11.30; Rh 3.80 0.87 11.30; Rh -3.80 0.87 11.30; Rh 3.80 0.92 -11.30; Rh -3.80 0.92 -11.30; Rh 0.00 -1.60 -11.94; Rh 0.00 -1.67 11.94; Rh 3.80 -5.03 -10.39; Rh 3.80 -5.08 10.40; Rh 1.90 2.58 11.94; Rh -1.90 2.58 11.94; Rh 1.90 2.65 -11.94; Rh -1.90 2.65 -11.94; Rh 3.80 -1.60 -11.94; Rh -3.80 -1.60 -11.94; Rh 3.80 -1.67 11.94; Rh -3.80 -1.67 11.94; Rh 1.90 0.06 -13.12; Rh -1.90 0.06 -13.12; Rh 0.00 -4.19 -13.12; Rh 3.80 -4.19 -13.12; Rh -3.80 4.31 -13.12"}, "run_times": ["relaxations with the learned potential PET-MAD, which propose the guest's sites, 3 runs (108 to 150 atoms): 77 to 141 s each on 16 vCPUs (AMD EPYC, Intel Xeon).", "r²SCAN relaxation, 4 runs (108 to 109 atoms): 100 to 430 s each on 8 vCPUs (AMD EPYC).", "r²SCAN single point, with a search for lower electronic states, in the DFT code, 9 runs (108 to 151 atoms): 31 to 336 s each on one H200.", "PBEsol stresses of the perfect crystal, for its lattice, in the DFT code (1 atoms): 6 s on 16 vCPUs (AMD EPYC).", "PBEsol single point, with a search for lower electronic states, in the DFT code, 2 runs (108 atoms): 144 to 252 s each on 8 vCPUs (AMD EPYC).", "RPBE stresses of the perfect crystal, for its lattice, in the DFT code (1 atoms): 5 s on 16 vCPUs (AMD EPYC).", "RPBE single point, with a search for lower electronic states, in the DFT code, 2 runs (108 atoms): 247 to 410 s each on 8 vCPUs (AMD EPYC).", "r²SCAN relaxation, 7 runs (150 to 151 atoms): 11 to 56 s each on one H200.", "r²SCAN relaxation, 7 runs (150 atoms): 160 to 281 s each on 16 vCPUs (AMD EPYC, Intel Xeon).", "r²SCAN single point, with a search for lower electronic states, in the DFT code, 4 runs (150 atoms): 56 to 241 s each on one H100.", "PBEsol single point, with a search for lower electronic states, in the DFT code (150 atoms): 26 s on one H100.", "PBEsol single point, with a search for lower electronic states, in the DFT code (150 atoms): 1,067 s on 16 vCPUs (Intel Xeon).", "RPBE single point, with a search for lower electronic states, in the DFT code (150 atoms): 28 s on one H100.", "RPBE single point, with a search for lower electronic states, in the DFT code (150 atoms): 758 s on 16 vCPUs (AMD EPYC).", "PBEsol single point, with a search for lower electronic states, in the DFT code, 2 runs (150 atoms): 38 to 41 s each on one H200.", "RPBE single point, with a search for lower electronic states, in the DFT code, 2 runs (150 atoms): 35 to 44 s each on one H200."]}